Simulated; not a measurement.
{"formula": "Sr3In2Ge3O12", "space_group": "Ia-3d", "property": "effective masses", "method": {"name": "r²SCAN without spin–orbit coupling or phonons, as the bare bands' conductivity masses, averaged over each edge's carriers at 300 K", "program": "The DFT code and BoltzTraP2 26.3.1", "known_error": "We have no test on bands as narrow as its holes', whose masses depend strongly on the functional, and whose real carriers often hop as small polarons, while in our tests the electrons' masses of 12 semiconductors were 8% off HSE06's."}, "notes": ["The distance to the next band is the least at one k-point, among the states within 0.1 eV of the edge.", "The remaining notes are on the crystal's structure and ground state.", "The gap in r²SCAN is typically 20 to 30% too narrow, by our tests."], "values": {"electron_mass_mₑ": 0.34, "electron_density_of_states_mass_mₑ": 0.34, "effective_density_of_conduction_states_at_300_K_per_cm3": 4.9e+18, "conduction_bottom_at": "Γ", "distance_to_the_next_conduction_band_eV": 2.09, "hole_mass_mₑ": 12, "hole_density_of_states_mass_mₑ": 23, "effective_density_of_valence_states_at_300_K_per_cm3": 2.7e+21, "valence_top_at": "Γ", "distance_to_the_next_valence_band_eV": 0.0}, "structure": {"cell": {"a": 12.9}, "sites": [["Sr", "24c", 0.125, 0, 0.25], ["In", "16a", 0, 0, 0], ["Ge", "24d", 0.375, 0, 0.25], ["O", "96h", 0.0386, 0.0508, 0.656]], "relaxed_in": "r²SCAN", "starting_structure": "a guess, made by putting other elements into another crystal's structure, and relaxing or resizing it with learned potentials"}, "ground_state": {"method": "r²SCAN", "program": "dft", "energy_above_hull_meV_per_atom": 0, "magnetic_order": "none"}, "notes_on_the_results": {"notes": ["Three bands meet at the valence top, to within 5 meV."]}, "run_times": {"this_property": ["r²SCAN single point with band energies, 8 runs (80 atoms, 2×2×2 k-mesh): from 10 s (bands at 1 k-point) to 9.7 min (bands at 320 k-points) on 16 vCPUs, summing to 17 min.", "BoltzTraP2, band interpolation and Boltzmann transport (80 atoms, 33 bands, 93 irreducible k-points): 6 s on 4 vCPUs (Intel Xeon).", "Together these used 4.5 vCPU-hours."]}}